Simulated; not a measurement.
{"material": "Fd-3m MgCu₂(110) on F-43m SiGe(110)", "family": "metals on semiconductors and insulators", "design": {"substrate": "SiGe", "film": "MgCu2", "fit": 1}, "method": "One abrupt interface between two stoichiometric slabs in vacuum, at 0 K, with the film strained to the substrate. Indices are on the axes of each space group's standard setting. Each crystal was relaxed beforehand in r²SCAN+rVV10 in VASP. The learned potential PET-MAD ranked its faces and endings, and with D3 chose the arrangement, and but for magnetic metals and some other magnets set the film's thinning and inner displacements and each slab's far face, which DFT holds as they are. r²SCAN+rVV10 in our DFT code (PAW, 480 eV, dipole correction) relaxed up to 6 Å on each side of the interface, and the same atoms of each slab alone, for up to three pairs of endings. The values are those of the pair with the highest work of separation less the cost of its two cuts, which is the potential's less what the bare slabs gain in DFT. Band edges are those of the unstrained bulk crystals in HSE06, plus any spin–orbit shift from r²SCAN in VASP, lined up by the atoms' potentials in each slab's middle, and followed to the interface along any field there.", "check_against_measurements": {"summary": "The barriers were compared with published measurements on 249 pairs, whatever face was measured and with a pair's two barriers related by its measured gap, and were 0.45 eV off for electrons and 0.53 for holes (root mean square), with the largest misses on wide gaps. Their differences between two substrates under one metal beat predicting none, though for electrons only narrowly without the gaps of over 5 eV, but those between two metals on one substrate didn't: they were 0.44 eV off against 0.38, though 70% of those measured at 0.2 eV or more had the right sign. The works were compared with those of 62 pairs, mostly from liquid drops on ceramics or glass and then raised by 28% (the median by which the solid metals' calculated surface energies exceed their liquids' measured surface tensions), and were 0.76 J/m² too high on average, most of all on nitrides, SiC and diamond, and their differences were worse than predicting none (1.04 against 0.54 J/m²). The dipole is unchecked. Where two metals' barriers were calculated to differ by 0.65 eV or more, the measured difference was typically a third of that, so a ranking of metals is the calculation's, and may not hold in real contacts. The 25 electron barriers that were calculated at 0.6 eV or less, with 1.5 eV or more for holes, were 0.5 eV too low on average. About a fifth of the library was added after this comparison: most of its magnets, ordered alloys and semimetals, every crystal of over 24 atoms, and those with Pr, Nd or a noble gas. Eleven electron barriers with those metals, seven of them Cr's, were then 0.77 eV off, or 0.43 without Cr on BN, which was 2.2 eV too low. Three more were stopped unfinished.", "properties": {"electron barrier": {"bar": "missed, with an error in a change of substrate of 0.63 eV, against a bar of 0.40 and 1.31 for predicting no change", "least_change_taken_as_resolved": "0.65 eV"}, "hole barrier": {"bar": "missed, with an error in a change of substrate of 0.80 eV, against a bar of 0.40 and 1.71 for predicting no change", "least_change_taken_as_resolved": "0.8 eV"}}, "failed": {"a barrier's change between two metals on one substrate": "an error of 0.44 eV, against a bar of 0.40 and 0.38 for predicting no change", "work of separation": "an error in a change of 1.04 J/m², against a bar of 0.45 and 0.54 for predicting no change"}}, "known_limit": "Against measurements of liquid metals on crystals with a gap, this method's works of separation did worse than predicting no change. They are those of ideal, clean faces, and can be many times the measured ones, above all on diamond, SiC and nitrides. Our DFT code often warns that a k-mesh, which is shifted off Γ, lacks the crystal's symmetry. For 107 bulk crystals with that warning, the HSE06 gaps were within 0.1 eV of VASP's. Its effect on the slabs is untested.", "warnings": ["Nothing tests how far the two crystals would react in time, or whether this interface could be grown. Other faces, endings or oxygen contents can give very different values."], "caution": "Some of these results are doubtful; see the notes after them.", "substrate": {"formula": "SiGe", "space_group": "F-43m", "lattice_lengths_A": [5.53, 5.53, 5.53], "face": "(110)", "cells_in_the_ending": 1, "outer_planes_before_relaxing": "SiGe, SiGe at 2.0 Å", "on_the_relaxed_bare_face": "each element's outermost atom lies at a depth of 0.0 Å for Ge and 0.8 Å for Si", "hse06_gap_eV": 1.01, "r2scan_rvv10_gap_without_spin_orbit_coupling_eV": 0.72, "spin_orbit_coupling_included": true, "bare_ionisation_energy_eV": 5.17, "bare_electron_affinity_eV": 4.16}, "film": {"formula": "MgCu2", "space_group": "Fd-3m", "lattice_lengths_A": [6.94, 6.94, 6.94], "face": "(110)", "cells_in_the_ending": 1, "outer_planes_before_relaxing": "Cu₂, Mg₂Cu₂ at 1.2 Å, Cu₂ at 2.5 Å", "on_the_relaxed_bare_face": "each element's outermost atom lies at a depth of 0.0 Å for Cu and 1.1 Å for Mg", "note": "The lattice lengths are the unstrained crystal's, and the bare levels the strained film's.", "bare_work_function_eV": 4.08}, "fit": "2 cells of MgCu₂(110) on 3 of SiGe(110), with [001] along [1-1-2], in 64.9 Å² and 138 atoms; the film is strained by −2.4% and −2.4% in the plane and +2.1% along its normal", "values": {"electron_barrier_eV": 0.68, "hole_barrier_eV": 0.33, "work_of_separation_J_per_m2": 2.53, "shortest_distance_across_A": 2.31, "interface_dipole_eV": -0.76}, "standard_errors": {}, "definitions": {"electron_barrier_eV": "The substrate's conduction edge less the Fermi level.", "hole_barrier_eV": "The Fermi level less the substrate's valence edge.", "work_of_separation_J_per_m2": "The energy to part the interface into two relaxed slabs, with the film still strained.", "shortest_distance_across_A": "The shortest distance between an atom of the substrate and one of the film.", "interface_dipole_eV": "How far joining raises the film's levels against the substrate's, from where a common vacuum level puts them."}, "search": ["the learned potential PET-MAD, with D3's dispersion, relaxed 32 placings of 3 pairs of endings, and has a work of separation of 2.72 J/m² for this one", "SiGe ends, before relaxing and in one cell of its face, in SiGe, SiGe at 2.0 Å", "MgCu₂ ends, before relaxing and in one cell of its face, in Cu₂, Mg₂Cu₂ at 1.2 Å, Cu₂ at 2.5 Å", "the far face of SiGe, away from the interface, is capped with hydrogen, which the count of atoms includes"], "other_endings": ["in the same DFT with MgCu₂ ending in Cu, Mg₂Cu₂ at 1.2 Å, Cu₂ at 2.5 Å (the cut goes through a plane of Cu₂, and leaves it partly filled, with Cu), which ranks 0.22 J/m² behind: electron barrier 0.71 eV, hole barrier 0.30 eV, dipole −0.87 eV and work of separation 2.31 J/m², with a bare work function of 4.00 eV for MgCu₂ and Cu–Si nearest across (its joined cell's furthest atom, of Ge, moved 1.01 Å; less sure, for states deep in a bare slab's gap)", "in the same DFT with MgCu₂ ending in Mg₂Cu₂, Cu₂ at 1.2 Å, Mg₂Cu₂ at 2.5 Å, which ranks 0.47 J/m² behind: electron barrier 0.73 eV, hole barrier 0.28 eV, dipole −0.95 eV and work of separation 2.05 J/m², with a bare work function of 3.94 eV for MgCu₂ and Cu–Si nearest across (its joined cell's furthest atom, of Si, moved 0.46 Å; less sure, for states deep in a bare slab's gap)"], "bonding": "shortest distance across 2.31 Å (Cu–Ge, the film's atom first); contacts within 1.17 times their covalent radii and 0.7 Å of both atoms' shortest: Cu–Ge 12.3 per nm² at 2.31–2.76 Å, Cu–Si 12.3 per nm² at 2.32–2.84 Å, Mg–Si 4.6 per nm² at 2.69–2.95 Å, Mg–Ge 3.1 per nm² at 2.88–2.96 Å", "structure": {"cell_A": [[3.911, 5.53, 0.0], [-7.821, 5.53, 0.0], [0.0, 0.0, 50.4]], "symbols": "Ge Si Ge Si Ge Si Ge Si Ge Si Ge Si Ge Si Ge Si Ge Si Ge Si Ge Si Ge Si H H Ge Si Ge Si Ge Si Ge Si Ge Si Ge Si Ge Si Ge Si Ge Si Ge Si Ge Si Ge Si H H Ge Si Ge Si Ge Si Ge Si Ge Si Ge Si Ge Si Ge Si Ge Si Ge Si Ge Si Ge Si H H Mg Mg Cu Cu Cu Cu Mg Mg Cu Cu Cu Cu Mg Mg Cu Cu Cu Cu Mg Mg Cu Cu Cu Cu Mg Mg Cu Cu Cu Cu Mg Mg Cu Cu Cu Cu Mg Mg Cu Cu Cu Cu Mg Mg Cu Cu Cu Cu Mg Mg Cu Cu Cu Cu Mg Mg Cu Cu Cu Cu", "substrate_atoms": 78, "positions_from_the_learned_potential_A": [[-1.95, 8.28, 8.94], [0.01, 6.93, 8.93], [-3.9, 5.53, 10.86], [-5.86, 4.15, 10.86], [-1.95, 8.3, 12.82], [-3.91, 6.91, 12.82], [-3.91, 5.53, 14.77], [-1.96, 9.68, 14.77], [-1.96, 8.3, 16.73], [-3.91, 6.91, 16.73], [-3.91, 11.06, 18.68], [-1.96, 9.68, 18.68], [-1.96, 8.3, 20.64], [-3.91, 6.91, 20.64], [-3.91, 5.53, 22.59], [-1.96, 9.68, 22.59], [-1.96, 8.3, 24.55], [-3.91, 6.91, 24.55], [-3.89, 5.55, 26.53], [-5.84, 4.17, 26.49], [-1.91, 8.37, 28.46], [-3.89, 7.03, 28.44], [-4.02, 6.21, 30.67], [-5.77, 4.2, 30.46], [-1.95, 9.17, 7.69], [0.01, 6.05, 7.72], [-5.86, 8.28, 8.94], [-3.9, 6.93, 8.93], [-7.81, 5.53, 10.86], [1.96, 4.15, 10.86], [-5.86, 8.3, 12.82], [0.0, 1.38, 12.82], [0.0, 0.0, 14.77], [1.96, 4.15, 14.77], [1.96, 2.77, 16.73], [0.0, 1.38, 16.73], [-0.0, 5.53, 18.68], [1.96, 4.15, 18.68], [-5.87, 8.3, 20.64], [-0.0, 1.38, 20.64], [0.0, 0.0, 22.59], [1.96, 4.15, 22.59], [-5.87, 8.3, 24.55], [-0.0, 1.38, 24.55], [-3.92, 11.02, 26.46], [1.93, 4.14, 26.51], [1.92, 2.76, 28.46], [-0.01, 1.33, 28.4], [-0.08, 0.07, 30.42], [1.87, 3.93, 30.58], [1.96, 3.64, 7.69], [-3.9, 6.05, 7.72], [-1.95, 2.75, 8.94], [0.01, 1.4, 8.93], [0.01, 5.53, 10.86], [-1.95, 4.15, 10.86], [-1.95, 2.77, 12.82], [0.0, 6.91, 12.82], [-0.0, 5.53, 14.77], [-1.96, 4.15, 14.77], [-1.96, 2.77, 16.73], [-0.0, 6.91, 16.73], [-3.91, 5.53, 18.68], [-1.96, 4.15, 18.68], [-1.96, 2.77, 20.64], [0.0, 6.91, 20.64], [-0.0, 5.53, 22.59], [-1.96, 4.15, 22.59], [-1.96, 2.77, 24.55], [0.0, 6.91, 24.55], [-0.02, 5.53, 26.49], [-1.97, 4.13, 26.53], [-1.97, 2.69, 28.46], [-0.04, 6.88, 28.47], [-0.09, 5.33, 30.28], [-1.79, 3.63, 30.68], [-1.95, 3.64, 7.69], [0.01, 0.52, 7.72], [-6.25, 5.7, 42.71], [2.45, 5.56, 42.71], [0.05, 4.25, 42.68], [2.01, 2.87, 42.68], [0.01, 2.12, 41.65], [-3.82, 9.15, 41.65], [1.52, 4.24, 40.27], [-5.32, 7.02, 40.27], [0.06, 0.1, 40.31], [-1.9, 1.49, 40.31], [-3.85, 9.09, 39.1], [0.06, 2.18, 39.1], [-6.29, 5.64, 37.85], [2.49, 5.62, 37.85], [0.06, 4.25, 37.85], [2.01, 2.87, 37.85], [0.06, 2.17, 36.62], [-3.85, 9.11, 36.62], [1.53, 4.26, 35.37], [-5.32, 7.01, 35.36], [0.06, 0.11, 35.33], [-1.9, 1.47, 35.37], [-3.91, 9.06, 34.15], [0.13, 2.25, 34.16], [-6.28, 5.7, 32.87], [2.44, 5.62, 32.94], [0.08, 4.31, 32.68], [1.99, 2.87, 32.72], [-0.19, 2.08, 31.7], [-3.77, 9.05, 31.66], [-2.34, 2.94, 42.71], [-1.46, 8.33, 42.71], [-3.86, 7.02, 42.68], [-1.9, 5.63, 42.68], [-3.9, 4.88, 41.65], [0.09, 6.38, 41.65], [-2.39, 7.01, 40.27], [-1.41, 4.26, 40.27], [-3.86, 2.87, 40.31], [-5.81, 4.25, 40.31], [0.06, 6.33, 39.1], [-3.86, 4.94, 39.1], [-2.38, 2.88, 37.85], [-1.42, 8.39, 37.85], [-3.85, 7.02, 37.85], [-1.9, 5.63, 37.85], [-3.86, 4.94, 36.61], [0.05, 6.32, 36.6], [-2.42, 7.01, 35.42], [-1.37, 4.29, 35.5], [-3.87, 2.85, 35.39], [-5.8, 4.27, 35.35], [-0.05, 6.3, 34.07], [-3.77, 4.93, 34.13], [-2.23, 2.94, 33.26], [-1.59, 8.35, 33.03], [-3.87, 6.96, 32.91], [-1.9, 5.66, 32.29], [-3.8, 4.14, 31.69], [0.22, 7.13, 31.73]], "relaxed_positions_A": [[-1.95, 8.28, 8.94], [0.01, 6.93, 8.93], [-3.9, 5.53, 10.86], [-5.86, 4.15, 10.86], [-1.95, 8.3, 12.82], [-3.91, 6.91, 12.82], [-3.91, 5.53, 14.77], [-1.96, 9.68, 14.77], [-1.96, 8.3, 16.73], [-3.91, 6.91, 16.73], [-3.91, 11.06, 18.68], [-1.96, 9.68, 18.68], [-1.96, 8.3, 20.64], [-3.91, 6.91, 20.64], [-3.91, 5.53, 22.59], [-1.96, 9.68, 22.59], [-1.96, 8.3, 24.55], [-3.91, 6.91, 24.55], [-3.9, 5.54, 26.52], [-5.84, 4.16, 26.48], [-1.92, 8.37, 28.46], [-3.89, 7.01, 28.44], [-4.04, 6.23, 30.67], [-5.78, 4.2, 30.44], [-1.95, 9.17, 7.69], [0.01, 6.05, 7.72], [-5.86, 8.28, 8.94], [-3.9, 6.93, 8.93], [-7.81, 5.53, 10.86], [1.96, 4.15, 10.86], [-5.86, 8.3, 12.82], [0.0, 1.38, 12.82], [0.0, 0.0, 14.77], [1.96, 4.15, 14.77], [1.96, 2.77, 16.73], [0.0, 1.38, 16.73], [0.0, 5.53, 18.68], [1.96, 4.15, 18.68], [-5.87, 8.3, 20.64], [0.0, 1.38, 20.64], [0.0, 0.0, 22.59], [1.96, 4.15, 22.59], [-5.87, 8.3, 24.55], [0.0, 1.38, 24.55], [-3.91, 11.01, 26.45], [1.93, 4.14, 26.51], [1.91, 2.76, 28.47], [-0.01, 1.33, 28.38], [-0.07, 0.08, 30.41], [1.87, 3.93, 30.57], [1.96, 3.64, 7.69], [-3.9, 6.05, 7.72], [-1.95, 2.75, 8.94], [0.01, 1.4, 8.93], [0.01, 5.53, 10.86], [-1.95, 4.15, 10.86], [-1.95, 2.77, 12.82], [0.0, 6.91, 12.82], [0.0, 5.53, 14.77], [-1.96, 4.15, 14.77], [-1.96, 2.77, 16.73], [0.0, 6.91, 16.73], [-3.91, 5.53, 18.68], [-1.96, 4.15, 18.68], [-1.96, 2.77, 20.64], [0.0, 6.91, 20.64], [0.0, 5.53, 22.59], [-1.96, 4.15, 22.59], [-1.96, 2.77, 24.55], [0.0, 6.91, 24.55], [-0.02, 5.53, 26.5], [-1.96, 4.13, 26.53], [-1.96, 2.71, 28.46], [-0.03, 6.91, 28.46], [-0.09, 5.32, 30.28], [-1.76, 3.61, 30.69], [-1.95, 3.64, 7.69], [0.01, 0.52, 7.72], [-6.26, 5.71, 42.76], [2.44, 5.57, 42.75], [0.05, 4.26, 42.73], [2.01, 2.88, 42.73], [0.01, 2.12, 41.7], [-3.82, 9.16, 41.69], [1.51, 4.25, 40.32], [-5.32, 7.03, 40.32], [0.05, 0.11, 40.36], [-1.9, 1.49, 40.36], [-3.86, 9.1, 39.14], [0.05, 2.18, 39.14], [-6.3, 5.65, 37.9], [2.49, 5.63, 37.9], [0.05, 4.26, 37.9], [2.01, 2.88, 37.9], [0.05, 2.17, 36.66], [-3.85, 9.11, 36.66], [1.53, 4.27, 35.38], [-5.32, 7.01, 35.38], [0.06, 0.1, 35.37], [-1.91, 1.47, 35.38], [-3.91, 9.07, 34.16], [0.14, 2.23, 34.18], [-6.27, 5.71, 32.88], [2.45, 5.62, 32.93], [0.07, 4.29, 32.75], [2.0, 2.87, 32.72], [-0.17, 2.09, 31.7], [-3.77, 9.05, 31.63], [-2.35, 2.94, 42.76], [-1.47, 8.33, 42.75], [-3.86, 7.02, 42.73], [-1.91, 5.64, 42.73], [-3.9, 4.89, 41.7], [0.09, 6.39, 41.69], [-2.4, 7.01, 40.32], [-1.41, 4.26, 40.32], [-3.86, 2.88, 40.36], [-5.81, 4.26, 40.36], [0.05, 6.33, 39.14], [-3.86, 4.95, 39.14], [-2.39, 2.88, 37.9], [-1.42, 8.4, 37.9], [-3.86, 7.02, 37.9], [-1.9, 5.64, 37.9], [-3.86, 4.95, 36.64], [0.05, 6.32, 36.63], [-2.41, 7.02, 35.43], [-1.37, 4.29, 35.51], [-3.87, 2.86, 35.4], [-5.81, 4.27, 35.37], [-0.04, 6.31, 34.05], [-3.77, 4.94, 34.13], [-2.23, 2.94, 33.25], [-1.59, 8.36, 33.03], [-3.86, 6.97, 32.91], [-1.89, 5.65, 32.3], [-3.8, 4.15, 31.66], [0.2, 7.15, 31.68]], "largest_force_eV_per_A": 0.011}, "notes_on_the_results": {"warnings": ["Alone, the slab of SiGe has states deep in its gap, as a face that isn't fully reconstructed does. Its bare levels, the dipole and the work may therefore be far from a real surface's, and so may the line-up where the crystals hardly bond."]}, "run_times": ["structure search with the learned potential PET-MAD and D3 (138 atoms): 517 s on 16 vCPUs (AMD EPYC).", "r²SCAN+rVV10 potentials and edges of a bulk crystal in our DFT code (2 atoms): 3 s on 16 vCPUs (AMD EPYC).", "HSE06 band edges of a bulk crystal in our DFT code (2 atoms): 4 s on 16 vCPUs (AMD EPYC).", "r²SCAN+rVV10 relaxation of a slab in our DFT code, 7 runs (60 to 138 atoms): 103 to 576 s each on 16 vCPUs (AMD EPYC, Intel Xeon).", "r²SCAN+rVV10 single point of a slab in our DFT code, 3 runs (138 atoms): 232 to 267 s each on 60 vCPUs (Intel Xeon).", "r²SCAN+rVV10 single point of a slab in our DFT code, 4 runs (60 to 78 atoms): 99 to 122 s each on 16 vCPUs (AMD EPYC)."]}